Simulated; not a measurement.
{"material": "P-43m Cu₃TaSe₄(110) on Cmcm InBr(110)", "family": "junctions of semiconductors and insulators", "design": {"substrate": "InBr", "film": "Cu3TaSe4", "fit": 1}, "method": "One abrupt interface between two stoichiometric slabs in vacuum, at 0 K, with the film strained to the substrate. Indices are on the axes of each space group's standard setting. Each crystal was relaxed beforehand in r²SCAN+rVV10 in VASP. The learned potential PET-MAD ranked its faces and endings, and with D3 chose the arrangement, and but for magnetic metals and some other magnets set the film's thinning and inner displacements and each slab's far face, which DFT holds as they are. r²SCAN+rVV10 in our DFT code (PAW, 480 eV, dipole correction) relaxed up to 6 Å on each side of the interface, and the same atoms of each slab alone, for up to three pairs of endings. The values are those of the pair with the highest work of separation less the cost of its two cuts, which is the potential's less what the bare slabs gain in DFT. That pair's bare film is then compared, by its shape, with a table, made once beforehand, of the substrates that this library's calculations relaxed for the same cut of its face. Here the most like of them lies clearly above the lowest in a cell that tiles this one, of those with no more paired anions. So the film is also started from that lowest slab, strained to fit, and relaxed and run in the same way as the search's. It ends 0.12 J/m² lower, so the work of separation, the film's bare levels and the dipole are that film's. The field that carries the film's band edges to the interface in the joined cell is still fitted with the search's own film. Band edges are those of the unstrained bulk crystals in HSE06, plus any spin–orbit shift, lined up by the atoms' potentials in each slab's middle, and followed to the interface along any field there. The spin–orbit shifts of InBr and Cu₃TaSe₄ are from r²SCAN in VASP.", "check_against_measurements": {"summary": "The valence offsets were compared with published measurements on 103 pairs, whatever face was measured, and the conduction offsets on 40, many of them derived from measured gaps. They were 0.91 and 0.93 eV off (root mean square). Half of the valence offsets were within 0.38 eV, but 19 missed by over 1 eV, and the worst by 3.9 eV. Sorted afterwards, those with a face that is said to be made neutral by a partly filled plane, or with a warning of a field, did no better than predicting no change, and those with a gap of over 6 eV were about 1.2 eV off. The work and the dipole are unchecked. About a fifth of the library was added after this comparison: most of its magnets, ordered alloys and semimetals, every crystal of over 24 atoms, and those with Pr, Nd or a noble gas.", "properties": {"valence offset": {"bar": "missed, with a mean error in a change of 0.92 eV, against a bar of 0.35 and 1.76 for predicting no change", "least_change_taken_as_resolved": "0.95 eV"}, "conduction offset": {"bar": "missed, with a mean error in a change of 0.70 eV, against a bar of 0.35 and 1.42 for predicting no change", "least_change_taken_as_resolved": "0.95 eV"}}}, "known_limit": "Our DFT code often warns that a k-mesh, which is shifted off Γ, lacks the crystal's symmetry. For 107 bulk crystals with that warning, the HSE06 gaps were within 0.1 eV of VASP's. Its effect on the slabs is untested.", "warnings": ["Nothing tests how far the two crystals would react in time, or whether this interface could be grown. Other faces, endings or oxygen contents can give very different values."], "caution": "Some of these results are doubtful; see the notes after them.", "substrate": {"formula": "InBr", "space_group": "Cmcm", "lattice_lengths_A": [4.499, 12.216, 4.54], "face": "(110)", "cells_in_the_ending": 1, "outer_planes_before_relaxing": "Br, In at 1.0 Å, In at 1.9 Å, Br at 2.9 Å", "on_the_relaxed_bare_face": "each element's outermost atom lies at a depth of 0.0 Å for Br and 1.1 Å for In", "hse06_gap_eV": 1.23, "r2scan_rvv10_gap_without_spin_orbit_coupling_eV": 1.1, "spin_orbit_coupling_included": true, "bare_ionisation_energy_eV": 5.21, "bare_electron_affinity_eV": 3.97}, "film": {"formula": "Cu3TaSe4", "space_group": "P-43m", "lattice_lengths_A": [5.619, 5.619, 5.619], "face": "(110)", "cells_in_the_ending": 1, "outer_planes_before_relaxing": "CuSe, CuTaSe₂ at 2.0 Å (the cut goes through a plane of Cu₂Se₂, and leaves it partly filled, with CuSe)", "on_the_relaxed_bare_face": "each element's outermost atom lies at a depth of 0.0 Å for Se, 1.9 Å for Ta and 1.9 Å for Cu", "note": "The lattice lengths are the unstrained crystal's, and the bare levels the strained film's.", "hse06_gap_eV": 2.39, "r2scan_rvv10_gap_without_spin_orbit_coupling_eV": 1.74, "spin_orbit_coupling_included": true, "bare_ionisation_energy_eV": 7.16, "bare_electron_affinity_eV": 4.77}, "fit": "2 cells of Cu₃TaSe₄(110) on 3 of InBr(110), with [1-10] along [1-12], in 88.6 Å² and 152 atoms; the film is strained by +0.3% and −1.1% in the plane and +0.4% along its normal", "values": {"valence_offset_eV": -0.9, "conduction_offset_eV": 0.26, "work_of_separation_J_per_m2": 0.57, "shortest_distance_across_A": 2.39, "interface_dipole_eV": 1.06, "alignment": "straddling (type I), with the lower conduction edge in InBr and the higher valence edge in InBr"}, "standard_errors": {}, "definitions": {"valence_offset_eV": "The film's valence edge less the substrate's.", "conduction_offset_eV": "The film's conduction edge less the substrate's.", "work_of_separation_J_per_m2": "The energy to part the interface into two relaxed slabs, with the film still strained.", "shortest_distance_across_A": "The shortest distance between an atom of the substrate and one of the film.", "interface_dipole_eV": "How far joining raises the film's levels against the substrate's, from where a common vacuum level puts them."}, "search": ["the learned potential PET-MAD, with D3's dispersion, relaxed 32 placings of 2 pairs of endings, and has a work of separation of 0.70 J/m² for this one, against its own bare slabs", "InBr ends, before relaxing and in one cell of its face, in Br, In at 1.0 Å, In at 1.9 Å, Br at 2.9 Å", "Cu₃TaSe₄ ends, before relaxing and in one cell of its face, in CuSe, CuTaSe₂ at 2.0 Å (the cut goes through a plane of Cu₂Se₂, and leaves it partly filled, with CuSe)"], "other_endings": ["with InBr ending in In, Br at 1.0 Å, Br at 2.3 Å, the search's own cells rank 0.05 J/m² behind in the same DFT, and that pair was taken no further"], "bonding": "shortest distance across 2.39 Å (Cu–Br, the film's atom first); contacts within 1.17 times their covalent radii and 0.7 Å of both atoms' shortest: Cu–Br 3.4 per nm² at 2.39–2.51 Å, Cu–In 1.1 per nm² at 2.69 Å, Se–In 1.1 per nm² at 3.00 Å", "structure": {"cell_A": [[4.54, 6.509, 0.0], [-9.08, 6.509, 0.0], [0.0, 0.0, 60.48]], "symbols": "Br In In Br Br In In Br Br In In Br Br In In Br Br In In Br Br In In Br Br In In Br Br In In Br Br In In Br Br In In Br Br In In Br Br In In Br Br In In Br Br In In Br Br In In Br Br In In Br Br In In Br Br In In Br Se Cu Cu Ta Se Se Se Cu Cu Se Cu Ta Se Se Se Cu Cu Se Cu Ta Se Se Se Cu Cu Se Cu Ta Se Se Se Cu Cu Se Cu Ta Se Se Cu Se Se Cu Cu Ta Se Se Se Cu Cu Se Cu Ta Se Se Se Cu Cu Se Cu Ta Se Se Se Cu Cu Se Cu Ta Se Se Se Cu Cu Se Cu Ta Se Se Cu Se", "substrate_atoms": 72, "positions_from_the_learned_potential_A": [[-3.42, 9.11, 7.64], [-7.95, 6.48, 8.78], [-1.13, 10.4, 9.29], [-1.14, 7.62, 10.56], [-3.41, 10.78, 11.85], [-3.4, 7.98, 12.91], [-5.67, 5.61, 13.79], [-1.14, 9.32, 14.82], [-7.94, 5.83, 16.1], [-3.4, 9.54, 17.13], [-1.14, 7.17, 18.01], [-5.67, 4.37, 19.04], [-3.4, 7.39, 20.32], [-3.4, 11.09, 21.36], [-1.14, 8.72, 22.23], [-5.67, 5.92, 23.26], [-3.4, 8.94, 24.55], [-7.94, 6.14, 25.58], [-1.14, 10.28, 26.45], [-1.06, 7.46, 27.54], [-3.6, 10.65, 28.74], [-3.51, 7.84, 29.76], [-5.78, 5.51, 30.13], [-1.2, 9.0, 31.11], [1.12, 2.6, 7.64], [1.13, 6.48, 8.78], [-5.67, 10.4, 9.29], [-5.68, 7.62, 10.56], [1.13, 4.27, 11.85], [-7.94, 7.98, 12.91], [3.4, 5.61, 13.79], [-5.67, 9.32, 14.82], [1.14, 5.83, 16.1], [1.14, 3.03, 17.13], [-5.67, 7.17, 18.01], [-5.67, 10.87, 19.04], [-7.94, 7.39, 20.32], [1.14, 4.59, 21.36], [-5.67, 8.72, 22.23], [3.4, 5.92, 23.26], [1.14, 2.43, 24.55], [1.14, 6.14, 25.58], [-5.67, 10.28, 26.45], [-5.72, 7.41, 27.32], [1.31, 4.0, 28.93], [0.93, 1.67, 31.58], [2.56, 5.46, 30.96], [-5.28, 8.82, 32.23], [-3.42, 2.6, 7.64], [-3.41, 6.48, 8.78], [-1.13, 3.89, 9.29], [-1.14, 1.11, 10.56], [-3.41, 4.27, 11.85], [1.14, 7.98, 12.91], [-1.14, 5.61, 13.79], [-1.14, 2.81, 14.82], [-3.4, 5.83, 16.1], [-3.4, 3.03, 17.13], [3.4, 7.17, 18.01], [-1.14, 4.37, 19.04], [1.14, 7.39, 20.32], [-3.4, 4.59, 21.36], [-1.14, 2.21, 22.23], [-1.14, 5.92, 23.26], [1.14, 8.94, 24.55], [-3.4, 6.14, 25.58], [-1.14, 3.77, 26.45], [-1.12, 0.97, 27.41], [-3.28, 4.04, 28.68], [1.12, 7.82, 29.56], [-3.01, 5.18, 32.11], [-0.11, 5.43, 32.51], [-2.74, 11.7, 52.84], [-4.82, 10.85, 52.31], [-1.53, 1.32, 50.83], [-8.32, 6.24, 50.87], [2.95, 5.38, 50.71], [0.76, 2.13, 50.9], [-4.91, 8.67, 48.84], [-7.23, 7.92, 48.86], [-4.86, 11.11, 48.8], [-7.16, 5.47, 48.85], [0.75, 4.6, 46.84], [-6.06, 9.49, 46.84], [0.72, 2.16, 46.84], [3.03, 5.42, 46.84], [-7.18, 5.42, 44.85], [-4.93, 11.12, 44.84], [-7.2, 7.86, 44.85], [-4.91, 8.68, 44.84], [-1.52, 1.35, 42.85], [-8.33, 6.23, 42.85], [2.99, 5.41, 42.85], [0.76, 2.17, 42.85], [-4.91, 8.67, 40.86], [-7.2, 7.86, 40.85], [-4.93, 11.11, 40.86], [-7.18, 5.42, 40.84], [0.75, 4.6, 38.86], [-6.06, 9.49, 38.86], [0.72, 2.16, 38.86], [3.03, 5.42, 38.86], [-7.21, 5.4, 36.86], [-4.96, 11.12, 36.85], [-7.2, 7.84, 36.86], [-4.91, 8.67, 36.85], [-1.44, 1.41, 34.94], [-8.33, 6.21, 34.85], [2.95, 5.46, 34.89], [0.84, 2.12, 34.8], [-5.01, 11.07, 32.97], [-7.26, 5.25, 32.89], [1.8, 8.44, 52.84], [-0.28, 7.6, 52.31], [-6.07, 4.58, 50.83], [-3.78, 2.98, 50.87], [-1.59, 8.64, 50.71], [-3.78, 5.39, 50.9], [-0.37, 5.42, 48.84], [-2.69, 4.67, 48.86], [-0.33, 7.85, 48.8], [-2.62, 2.22, 48.85], [-3.79, 7.86, 46.84], [-1.52, 6.23, 46.84], [-3.82, 5.41, 46.84], [-1.51, 8.68, 46.84], [-2.64, 2.16, 44.85], [-0.39, 7.86, 44.84], [-2.66, 4.6, 44.85], [-0.37, 5.42, 44.84], [-6.06, 4.6, 42.85], [-3.79, 2.98, 42.85], [-1.55, 8.67, 42.85], [-3.78, 5.42, 42.85], [-0.37, 5.42, 40.86], [-2.66, 4.61, 40.85], [-0.39, 7.86, 40.86], [-2.64, 2.17, 40.84], [-3.79, 7.86, 38.86], [-1.52, 6.23, 38.86], [-3.82, 5.41, 38.86], [-1.51, 8.68, 38.86], [-2.61, 2.18, 36.9], [-0.34, 7.85, 36.89], [-2.65, 4.6, 36.9], [-0.36, 5.41, 36.86], [-6.09, 4.49, 34.93], [-3.75, 2.99, 34.9], [-1.47, 8.57, 34.87], [-3.83, 5.42, 34.93], [-0.14, 7.79, 33.03], [-2.5, 2.29, 32.9]], "relaxed_positions_A": [[-3.42, 9.11, 7.64], [-7.95, 6.48, 8.78], [-1.13, 10.4, 9.29], [-1.14, 7.62, 10.56], [-3.41, 10.78, 11.85], [-3.4, 7.98, 12.91], [-5.67, 5.61, 13.79], [-1.14, 9.32, 14.82], [-7.94, 5.83, 16.1], [-3.4, 9.54, 17.13], [-1.14, 7.17, 18.01], [-5.67, 4.37, 19.04], [-3.4, 7.39, 20.32], [-3.4, 11.09, 21.36], [-1.14, 8.72, 22.23], [-5.67, 5.92, 23.26], [-3.4, 8.94, 24.55], [-7.94, 6.14, 25.58], [-1.14, 10.28, 26.45], [-1.07, 7.47, 27.55], [-3.59, 10.65, 28.76], [-3.5, 7.86, 29.73], [-5.78, 5.54, 30.06], [-1.2, 9.03, 31.11], [1.12, 2.6, 7.64], [1.13, 6.48, 8.78], [-5.67, 10.4, 9.29], [-5.68, 7.62, 10.56], [1.13, 4.27, 11.85], [-7.94, 7.98, 12.91], [3.4, 5.61, 13.79], [-5.67, 9.32, 14.82], [1.14, 5.83, 16.1], [1.14, 3.03, 17.13], [-5.67, 7.17, 18.01], [-5.67, 10.87, 19.04], [-7.94, 7.39, 20.32], [1.14, 4.59, 21.36], [-5.67, 8.72, 22.23], [3.4, 5.92, 23.26], [1.14, 2.43, 24.55], [1.14, 6.14, 25.58], [-5.67, 10.28, 26.45], [-5.74, 7.42, 27.34], [1.35, 3.98, 29.02], [0.98, 1.74, 31.6], [2.62, 5.55, 30.95], [-5.27, 8.8, 32.27], [-3.42, 2.6, 7.64], [-3.41, 6.48, 8.78], [-1.13, 3.89, 9.29], [-1.14, 1.11, 10.56], [-3.41, 4.27, 11.85], [1.14, 7.98, 12.91], [-1.14, 5.61, 13.79], [-1.14, 2.81, 14.82], [-3.4, 5.83, 16.1], [-3.4, 3.03, 17.13], [3.4, 7.17, 18.01], [-1.14, 4.37, 19.04], [1.14, 7.39, 20.32], [-3.4, 4.59, 21.36], [-1.14, 2.21, 22.23], [-1.14, 5.92, 23.26], [1.14, 8.94, 24.55], [-3.4, 6.14, 25.58], [-1.14, 3.77, 26.45], [-1.12, 0.99, 27.44], [-3.27, 4.04, 28.72], [1.08, 7.82, 29.54], [-2.97, 5.25, 32.05], [-0.1, 5.41, 32.53], [-2.73, 11.69, 52.85], [-4.81, 10.85, 52.33], [-1.52, 1.32, 50.84], [-8.31, 6.23, 50.88], [2.96, 5.37, 50.72], [0.77, 2.13, 50.91], [-4.9, 8.67, 48.85], [-7.22, 7.91, 48.87], [-4.85, 11.1, 48.81], [-7.15, 5.46, 48.86], [0.76, 4.59, 46.85], [-6.05, 9.48, 46.85], [0.73, 2.15, 46.85], [3.04, 5.42, 46.85], [-7.17, 5.41, 44.86], [-4.92, 11.11, 44.85], [-7.19, 7.85, 44.86], [-4.9, 8.67, 44.85], [-1.51, 1.34, 42.86], [-8.32, 6.22, 42.86], [3.0, 5.4, 42.86], [0.77, 2.16, 42.86], [-4.9, 8.67, 40.87], [-7.19, 7.85, 40.86], [-4.92, 11.1, 40.87], [-7.17, 5.41, 40.86], [0.76, 4.59, 38.87], [-6.05, 9.48, 38.87], [0.73, 2.15, 38.87], [3.04, 5.42, 38.87], [-7.19, 5.4, 36.88], [-4.93, 11.1, 36.87], [-7.18, 7.85, 36.87], [-4.9, 8.67, 36.86], [-1.47, 1.38, 34.93], [-8.34, 6.21, 34.88], [2.95, 5.43, 34.91], [0.82, 2.13, 34.83], [-5.01, 11.07, 32.98], [-7.28, 5.3, 32.9], [1.81, 8.43, 52.85], [-0.27, 7.59, 52.33], [-6.06, 4.57, 50.84], [-3.77, 2.97, 50.88], [-1.58, 8.63, 50.72], [-3.77, 5.38, 50.91], [-0.36, 5.41, 48.85], [-2.68, 4.66, 48.87], [-0.31, 7.85, 48.81], [-2.61, 2.21, 48.86], [-3.78, 7.85, 46.85], [-1.51, 6.22, 46.85], [-3.81, 5.4, 46.85], [-1.5, 8.67, 46.85], [-2.63, 2.16, 44.86], [-0.38, 7.85, 44.85], [-2.65, 4.59, 44.86], [-0.36, 5.41, 44.85], [-6.05, 4.59, 42.86], [-3.78, 2.97, 42.86], [-1.54, 8.66, 42.86], [-3.77, 5.42, 42.86], [-0.36, 5.41, 40.87], [-2.65, 4.6, 40.86], [-0.38, 7.85, 40.87], [-2.63, 2.16, 40.86], [-3.78, 7.85, 38.87], [-1.51, 6.22, 38.87], [-3.81, 5.4, 38.87], [-1.5, 8.67, 38.87], [-2.61, 2.17, 36.92], [-0.35, 7.84, 36.89], [-2.64, 4.6, 36.89], [-0.35, 5.41, 36.87], [-6.1, 4.51, 34.89], [-3.76, 2.98, 34.92], [-1.5, 8.58, 34.89], [-3.83, 5.41, 34.92], [-0.18, 7.78, 33.03], [-2.54, 2.29, 32.93]], "largest_force_eV_per_A": 0.033}, "notes_on_the_results": {"warnings": ["Cu₃TaSe₄'s bare levels, and so the dipole, are those of its partly filled plane, and may be far from a real surface's. So may the line-up, where the crystals hardly bond.", "The joined cell has rearranged, moving an atom of Br in InBr by 3.2 Å, and another search could end elsewhere.", "Alone, the slab of Cu₃TaSe₄ has rearranged, moving an atom of Cu by 3.9 Å. Its bare levels are that slab's, and the work is measured against it.", "The joined cell is the search's own, and wasn't started again from the lower bare film, so it may not be the lowest. A lower one would have a higher work, and could have another line-up and dipole.", "The comparison with measurements had each search's own bare slabs and joined cell, so it doesn't test a work that is found this way.", "The comparison with measurements had no search of the whole zone, and took every spin–orbit shift from r²SCAN, so it doesn't test how the edges of InBr are found here."]}, "run_times": ["structure search with the learned potential PET-MAD and D3 (152 atoms): 278 s on 16 vCPUs (AMD EPYC).", "r²SCAN+rVV10 potentials and edges of a bulk crystal in our DFT code, 2 runs (4 to 8 atoms): 5 to 7 s each on 16 vCPUs (AMD EPYC).", "HSE06 band edges of a bulk crystal in our DFT code, 2 runs (4 to 8 atoms): 8 to 12 s each on 16 vCPUs (AMD EPYC).", "r²SCAN+rVV10 relaxation of a slab in our DFT code, 5 runs (72 to 152 atoms): 96 to 974 s each on 16 vCPUs (Intel Xeon).", "r²SCAN+rVV10 single point of a slab in our DFT code, 5 runs (72 to 152 atoms): 35 to 446 s each on 16 vCPUs (AMD EPYC, Intel Xeon).", "r²SCAN+rVV10 relaxation of the film that starts from the table's slab in our DFT code (80 atoms): 102 s on 16 vCPUs (Intel Xeon).", "r²SCAN+rVV10 single point of the film that starts from the table's slab in our DFT code (80 atoms): 109 s on 16 vCPUs (Intel Xeon).", "HSE06 band edges of InBr, at listed points and over the zone, in our DFT code (4 atoms): 11 s on 16 vCPUs (AMD EPYC).", "HSE06 band edges of Cu₃TaSe₄, at listed points and over the zone, in our DFT code (8 atoms): 18 s on 16 vCPUs (AMD EPYC)."]}